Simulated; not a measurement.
{"formula": "Ca2AlOsO6", "space_group": "P2_1/c", "property": "magnetic ground state among collinear orders", "method": {"name": "r²SCAN", "program": "dft", "known_error": "On insulators without a U in our tests, it told rightly whether a magnet has a net moment or is an antiferromagnet in 124 of 135, missed measured ordered moments by 0.4 μB on average, and gave an order to 9 of 22 that really have none. Its competing phases and elements may have used any of our builds. Put on one zero, their energies agreed within 0.13 meV per atom in nine of ten, but about one magnetic run in fifty ended in another state."}, "notes": ["The moments are spins alone, and a site's is that within a sphere whose radius is about 0.4 of its atom's shortest bond. That holds only a third to three quarters of a 4d or 5d ion's spin.", "A label such as O1 counts that element's sites, in the structure's order.", "The values with spin–orbit coupling rest on a further run, with no atom moved and the spins started along c. All the others leave it out.", "The magnetic orders were compared without spin–orbit coupling, which is strong on Os, and can change which is lowest."], "caution": "Some of these results are doubtful; see the notes after them.", "structure": {"cell": {"a": 5.316, "b": 5.381, "c": 9.225, "beta": 125.13}, "sites": [["Ca", "4e", 0.2414, 0.0407, 0.7494], ["Al", "2a", 0, 0, 0], ["Os", "2d", 0.5, 0, 0.5], ["O", "4e", 0.1675, 0.2137, 0.4623], ["O", "4e", 0.2493, 0.7067, 0.4621], ["O", "4e", 0.3183, 0.0156, 0.2457]], "relaxed_in": "r²SCAN", "starting_structure": "a guess, made by putting other elements into another crystal's structure, and relaxing or resizing it with learned potentials"}, "values": {"magnetic_order": "antiferromagnetic", "kind_of_order_is_decided_in_this_method": true, "net_moment_μB_per_formula_unit": 0.0, "site_moments_μB": {"Os": [1.32, -1.32], "O1": [0.12, -0.12], "O2": [0.12, -0.12], "O3": [0.11, -0.11]}, "with_spin_orbit": {"sizes_of_spin_moments_μB": {"Os": 1.27}}, "without_it_on_the_same_k_points": {"sizes_of_spin_moments_μB": {"Os": 1.32}}, "list_of_orders": [{"order": "the ground state's order (spins opposed in none of the Os–Os pairs at 5.32 Å, all at 5.34 Å and none at 5.38 Å)", "energy_meV_per_magnetic_atom": -50}, {"order": "spins opposed in all of the Os–Os pairs at 5.32 Å, half at 5.34 Å and all at 5.38 Å", "energy_meV_per_magnetic_atom": -48}, {"order": "spins opposed in none of the Os–Os pairs at 5.32 Å, half at 5.34 Å and all at 5.38 Å", "energy_meV_per_magnetic_atom": -41}, {"order": "spins opposed in all of the Os–Os pairs at 5.32 Å, half at 5.34 Å and none at 5.38 Å", "energy_meV_per_magnetic_atom": -35}, {"order": "parallel spins", "energy_meV_per_magnetic_atom": 0}]}, "ground_state": {"method": "r²SCAN", "program": "dft", "energy_above_hull_meV_per_atom": 0}, "notes_on_the_results": {"notes": ["By their coarse meshes of k-points, the list's energies can be several meV off.", "Spins are parallel out to 5.32 Å, and opposed in all of the Os–Os pairs at 5.34 Å and in none at 5.38 Å. The spins form alternating (001) layers, 3.8 Å apart.", "This is the lowest state found from nine collinear starts. The list's distances and energies, per Os, are from rougher runs with fewer k-points, on the structure relaxed from parallel spins. With the two compared states relaxed and with the full k-points, this state lies 51 meV per Os below parallel spins. The list leaves out further states, from −26 up.", "Without a U, the gap in r²SCAN of a compound with moments on an open d shell can be several times too narrow."]}}